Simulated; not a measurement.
{"material": "P4₂/nmc HfO₂(100) on Ia-3 In₂O₃(110)", "family": "junctions of semiconductors and insulators", "design": {"substrate": "In2O3", "film": "HfO2 P4_2/nmc", "fit": 1}, "method": "One abrupt interface between two stoichiometric slabs in vacuum, at 0 K, with the film strained to the substrate. Indices are on the axes of each space group's standard setting. Each crystal was relaxed beforehand in r²SCAN+rVV10 in VASP. The learned potential PET-MAD ranked its faces and endings, and with D3 chose the arrangement, and but for magnetic metals and some other magnets set the film's thinning and inner displacements and each slab's far face, which DFT holds as they are. r²SCAN+rVV10 in our DFT code (PAW, 480 eV, dipole correction) relaxed up to 6 Å on each side of the interface, and the same atoms of each slab alone, for up to three pairs of endings. The values are those of the pair with the highest work of separation less the cost of its two cuts, which is the potential's less what the bare slabs gain in DFT. Band edges are those of the unstrained bulk crystals in HSE06, plus any spin–orbit shift from r²SCAN in VASP, lined up by the atoms' potentials in each slab's middle, and followed to the interface along any field there.", "check_against_measurements": {"summary": "The valence offsets were compared with published measurements on 103 pairs, whatever face was measured, and the conduction offsets on 40, many of them derived from measured gaps. They were 0.91 and 0.93 eV off (root mean square). Half of the valence offsets were within 0.38 eV, but 19 missed by over 1 eV, and the worst by 3.9 eV. Sorted afterwards, those with a face that is said to be made neutral by a partly filled plane, or with a warning of a field, did no better than predicting no change, and those with a gap of over 6 eV were about 1.2 eV off. The work and the dipole are unchecked. About a fifth of the library was added after this comparison: most of its magnets, ordered alloys and semimetals, every crystal of over 24 atoms, and those with Pr, Nd or a noble gas.", "properties": {"valence offset": {"bar": "missed, with a mean error in a change of 0.92 eV, against a bar of 0.35 and 1.76 for predicting no change", "least_change_taken_as_resolved": "0.95 eV"}, "conduction offset": {"bar": "missed, with a mean error in a change of 0.70 eV, against a bar of 0.35 and 1.42 for predicting no change", "least_change_taken_as_resolved": "0.95 eV"}}}, "warnings": ["Only those faces of In₂O₃ that have small cells were tried, so it may have one of lower energy.", "Nothing tests how far the two crystals would react in time, or whether this interface could be grown. Other faces, endings or oxygen contents can give very different values."], "substrate": {"formula": "In2O3", "space_group": "Ia-3", "lattice_lengths_A": [10.15, 10.15, 10.15], "face": "(110)", "cells_in_the_ending": 1, "outer_planes_before_relaxing": "InO₃, In₃O₂ at 0.4 Å, O at 0.6 Å, In₃O₃ at 2.0 Å", "on_the_relaxed_bare_face": "each element's outermost atom lies at a depth of 0.0 Å for O and 0.3 Å for In", "hse06_gap_eV": 2.6, "r2scan_rvv10_gap_without_spin_orbit_coupling_eV": 1.61, "spin_orbit_coupling_included": true, "bare_ionisation_energy_eV": 7.15, "bare_electron_affinity_eV": 4.54}, "film": {"formula": "HfO2", "space_group": "P4_2/nmc", "lattice_lengths_A": [3.564, 3.564, 5.152], "face": "(100)", "cells_in_the_ending": 1, "outer_planes_before_relaxing": "HfO₂, HfO₂ at 1.8 Å", "on_the_relaxed_bare_face": "each element's outermost atom lies at a depth of 0.0 Å for O and 0.3 Å for Hf", "note": "The lattice lengths are the unstrained crystal's, and the bare levels the strained film's.", "hse06_gap_eV": 6.3, "r2scan_rvv10_gap_without_spin_orbit_coupling_eV": 5.16, "spin_orbit_coupling_included": true, "bare_ionisation_energy_eV": 6.99, "bare_electron_affinity_eV": 0.69}, "fit": "4 cells of HfO₂(100) on 1 of In₂O₃(110), with [021] along [1-1-1], in 72.9 Å² and 252 atoms; the film is strained by +0.7% and −1.5% in the plane and +0.0% along its normal", "values": {"valence_offset_eV": 0.08, "conduction_offset_eV": 3.79, "work_of_separation_J_per_m2": 3.02, "shortest_distance_across_A": 2.07, "interface_dipole_eV": -0.07, "alignment": "between types I and II, as the two valence edges are nearly level"}, "standard_errors": {"work_of_separation_J_per_m2": 0.02, "valence_offset_eV": 0.07, "conduction_offset_eV": 0.07, "interface_dipole_eV": 0.05, "shortest_distance_across_A": 0.01}, "definitions": {"valence_offset_eV": "The film's valence edge less the substrate's.", "conduction_offset_eV": "The film's conduction edge less the substrate's.", "work_of_separation_J_per_m2": "The energy to part the interface into two relaxed slabs, with the film still strained.", "shortest_distance_across_A": "The shortest distance between an atom of the substrate and one of the film.", "interface_dipole_eV": "How far joining raises the film's levels against the substrate's, from where a common vacuum level puts them.", "standard_errors": "Rough allowances for tied endings, a field in a slab, charge in r²SCAN's bands or a semimetal's gap on the k-mesh. They aren't statistical, and leave out the method's own error."}, "search": ["the learned potential PET-MAD, with D3's dispersion, relaxed 32 placings of 2 pairs of endings, and has a work of separation of 3.01 J/m² for this one", "In₂O₃ ends, before relaxing and in one cell of its face, in InO₃, In₃O₂ at 0.4 Å, O at 0.6 Å, In₃O₃ at 2.0 Å", "HfO₂ ends, before relaxing and in one cell of its face, in HfO₂, HfO₂ at 1.8 Å"], "other_endings": ["in the same DFT with In₂O₃ ending in In₃O₃, InO₃ at 0.4 Å, InO₃ at 1.8 Å, In₃O₂ at 2.1 Å, which ranks 0.04 J/m² behind: valence offset −0.06 eV, conduction offset +3.65 eV, dipole −0.17 eV and work of separation 2.99 J/m², with a bare ionisation energy of 7.11 eV for In₂O₃ and O–In nearest across (its joined cell's furthest atom, of O, moved 0.41 Å)", "another pair of endings ties with the first, in this ranking or in the potential's alone, so its values could have come first"], "bonding": "shortest distance across 2.07 Å (Hf–O, the film's atom first); contacts within 1.17 times their covalent radii and 0.7 Å of both atoms' shortest: Hf–O 8.2 per nm² at 2.07–2.33 Å, O–In 9.6 per nm² at 2.10–2.30 Å", "structure": {"cell_A": [[8.79, 0.0, 0.0], [-2.93, 8.288, 0.0], [0.0, 0.0, 53.76]], "symbols": "In O O O In In O O O In O O In O In In O In O O In O O O In In O O O In O O In O In In O In O O In O O O In In O O O In O O In O In In O In O O In O O O In In O O O In O O In O In In O In O O In O O O In In O O O In O O In O In In O In O O In O O O In In O O O In O O In O In In O In O O Hf O O Hf O O Hf O O Hf O O Hf O O Hf O O Hf O O Hf O O Hf O O Hf O O Hf O O Hf O O Hf O O Hf O O Hf O O Hf O O Hf O O Hf O O Hf O O Hf O O Hf O O Hf O O Hf O O Hf O O Hf O O Hf O O Hf O O Hf O O Hf O O Hf O O Hf O O Hf O O Hf O O Hf O O Hf O O Hf O O Hf O O Hf O O Hf O O Hf O O Hf O O Hf O O Hf O O Hf O O", "substrate_atoms": 120, "positions_from_the_learned_potential_A": [[4.8, 3.09, 7.26], [0.32, 7.02, 7.04], [0.9, 1.31, 7.05], [5.42, 1.06, 7.15], [7.55, 1.3, 7.35], [1.69, 5.52, 7.31], [5.0, 7.52, 7.34], [6.85, 3.38, 7.29], [3.66, 4.84, 7.22], [-1.68, 7.5, 7.49], [0.86, 4.15, 8.63], [3.6, 2.32, 8.78], [4.21, 0.16, 8.66], [6.55, 5.87, 8.92], [1.47, 2.08, 8.96], [4.42, 6.23, 8.9], [2.29, 6.6, 9.06], [-1.25, 4.02, 9.21], [-0.66, 1.9, 9.35], [2.13, 0.01, 9.31], [1.68, 5.04, 10.55], [5.02, 7.53, 10.61], [5.0, 0.76, 10.6], [3.89, 4.95, 10.62], [4.2, 2.84, 10.81], [-1.66, 6.98, 10.77], [6.28, 3.26, 10.88], [1.97, 2.92, 10.94], [-0.42, 5.16, 10.93], [7.11, 1.17, 11.04], [-0.69, 8.17, 12.24], [1.97, 6.18, 12.3], [4.2, 6.35, 12.32], [-0.43, 2.22, 12.5], [-1.47, 4.14, 12.56], [4.4, 0.0, 12.56], [6.29, 6.06, 12.63], [1.66, 1.93, 12.8], [3.89, 2.11, 12.82], [6.55, 0.11, 12.88], [-1.27, 7.11, 14.12], [6.29, 3.13, 14.19], [3.89, 5.39, 14.2], [-0.43, 5.05, 14.26], [1.66, 5.46, 14.36], [7.52, 1.31, 14.36], [1.97, 3.35, 14.46], [0.85, 7.53, 14.52], [0.85, 0.76, 14.52], [4.2, 3.25, 14.6], [3.78, 8.29, 15.83], [-2.24, 6.44, 15.89], [7.13, 4.28, 15.91], [3.62, 1.74, 16.09], [4.4, 6.22, 16.15], [1.47, 2.07, 16.15], [-0.69, 2.41, 16.21], [1.66, 8.15, 16.39], [2.24, 5.99, 16.41], [5.01, 4.15, 16.47], [7.52, 0.9, 17.7], [2.08, 3.39, 17.78], [-0.85, 4.9, 17.78], [0.96, 0.79, 17.84], [-1.66, 6.97, 17.94], [4.2, 2.83, 17.94], [0.43, 7.38, 18.04], [4.9, 7.04, 18.1], [5.43, 1.02, 18.11], [1.27, 5.32, 18.19], [5.17, 4.03, 19.42], [7.83, 2.04, 19.48], [1.27, 2.21, 19.5], [2.5, 6.37, 19.68], [4.4, 0.0, 19.74], [-1.47, 4.14, 19.74], [3.36, 1.92, 19.8], [4.59, 6.08, 19.98], [-1.97, 6.25, 20.0], [0.69, 4.26, 20.06], [4.59, 2.97, 21.29], [0.43, 7.27, 21.37], [0.96, 1.24, 21.37], [5.43, 0.9, 21.43], [7.52, 1.31, 21.53], [1.66, 5.46, 21.53], [4.9, 7.49, 21.63], [6.71, 3.39, 21.69], [3.78, 4.9, 21.7], [-1.66, 7.39, 21.77], [0.86, 4.15, 23.01], [3.61, 2.3, 23.05], [4.19, 0.14, 23.07], [6.55, 5.87, 23.26], [1.46, 2.08, 23.29], [4.39, 6.21, 23.33], [2.25, 6.56, 23.41], [-1.25, 4.0, 23.53], [8.1, 1.84, 23.58], [2.07, 0.01, 23.66], [1.69, 5.07, 24.9], [5.02, 7.51, 24.98], [4.92, 0.75, 24.97], [3.88, 4.96, 25.08], [4.19, 2.85, 25.06], [-1.66, 6.96, 25.08], [6.3, 3.23, 25.18], [1.93, 2.91, 25.24], [-0.39, 5.16, 25.26], [7.07, 1.15, 25.29], [-0.75, 8.16, 26.65], [1.93, 6.13, 26.81], [4.23, 6.38, 26.78], [-0.51, 2.08, 26.92], [-1.38, 4.09, 26.84], [4.35, 0.03, 26.99], [6.36, 6.0, 26.91], [1.6, 1.94, 27.07], [3.87, 2.21, 27.1], [6.46, 0.15, 27.1], [4.73, 3.59, 46.4], [3.92, 5.54, 46.72], [2.53, 3.57, 46.66], [4.71, 6.65, 45.1], [5.5, 4.66, 44.86], [4.01, 2.56, 44.84], [4.51, 3.27, 42.92], [3.59, 5.08, 42.92], [2.13, 3.01, 43.07], [4.48, 6.34, 41.24], [5.35, 4.46, 41.24], [3.88, 2.38, 41.24], [4.48, 3.23, 39.46], [3.62, 5.11, 39.46], [2.16, 3.04, 39.46], [4.48, 6.34, 37.67], [5.35, 4.46, 37.67], [3.88, 2.38, 37.67], [4.48, 3.23, 35.89], [3.62, 5.11, 35.89], [2.16, 3.04, 35.89], [4.48, 6.34, 34.11], [5.35, 4.46, 34.11], [3.88, 2.38, 34.11], [4.47, 3.25, 32.32], [3.6, 5.12, 32.32], [2.1, 3.04, 32.37], [4.58, 6.37, 30.46], [5.39, 4.44, 30.56], [3.64, 2.61, 30.52], [4.46, 3.18, 28.82], [3.78, 5.11, 28.52], [1.9, 3.31, 28.64], [7.66, 1.51, 46.4], [6.85, 3.47, 46.72], [5.46, 1.5, 46.66], [-1.15, 4.58, 45.1], [-0.36, 2.59, 44.86], [6.94, 0.49, 44.84], [7.44, 1.2, 42.92], [6.52, 3.01, 42.92], [5.06, 0.94, 43.07], [-1.38, 4.27, 41.24], [-0.51, 2.38, 41.24], [6.81, 0.31, 41.24], [7.41, 1.16, 39.46], [6.55, 3.04, 39.46], [5.09, 0.97, 39.46], [-1.38, 4.27, 37.67], [-0.51, 2.38, 37.67], [6.81, 0.31, 37.67], [7.41, 1.16, 35.89], [6.55, 3.04, 35.89], [5.09, 0.97, 35.89], [-1.38, 4.27, 34.11], [-0.51, 2.38, 34.11], [6.81, 0.31, 34.11], [7.37, 1.19, 32.34], [6.55, 3.04, 32.33], [5.04, 1.02, 32.3], [-1.32, 4.32, 30.43], [-0.62, 2.39, 30.34], [6.92, 0.18, 30.65], [7.36, 1.1, 28.78], [6.46, 3.23, 28.52], [5.24, 1.15, 29.1], [1.8, 5.66, 46.4], [0.99, 7.61, 46.72], [-0.4, 5.64, 46.66], [4.71, 0.44, 45.1], [2.57, 6.74, 44.86], [1.08, 4.64, 44.84], [1.58, 5.34, 42.92], [0.66, 7.15, 42.92], [-0.8, 5.08, 43.07], [4.48, 0.12, 41.24], [2.42, 6.53, 41.24], [0.95, 4.45, 41.24], [1.55, 5.3, 39.46], [0.69, 7.18, 39.46], [-0.77, 5.11, 39.46], [4.48, 0.12, 37.67], [2.42, 6.53, 37.67], [0.95, 4.45, 37.67], [1.55, 5.3, 35.89], [0.69, 7.18, 35.89], [-0.77, 5.11, 35.89], [4.48, 0.12, 34.11], [2.42, 6.53, 34.11], [0.95, 4.45, 34.11], [1.57, 5.24, 32.36], [0.75, 7.1, 32.35], [-0.87, 5.13, 32.3], [4.46, 0.03, 30.57], [2.48, 6.45, 30.36], [0.88, 4.47, 30.6], [1.61, 5.37, 28.8], [0.6, 7.37, 28.84], [-0.5, 5.1, 28.55], [-1.13, 7.73, 46.4], [0.99, 1.4, 46.72], [5.46, 7.71, 46.66], [1.78, 2.51, 45.1], [2.57, 0.52, 44.86], [-1.85, 6.71, 44.84], [-1.35, 7.42, 42.92], [0.66, 0.94, 42.92], [5.06, 7.16, 43.07], [1.55, 2.19, 41.24], [2.42, 0.31, 41.24], [-1.98, 6.52, 41.24], [-1.38, 7.38, 39.46], [0.69, 0.97, 39.46], [5.09, 7.19, 39.46], [1.55, 2.19, 37.67], [2.42, 0.31, 37.67], [-1.98, 6.52, 37.67], [-1.38, 7.38, 35.89], [0.69, 0.97, 35.89], [5.09, 7.19, 35.89], [1.55, 2.19, 34.11], [2.42, 0.31, 34.11], [-1.98, 6.52, 34.11], [-1.37, 7.38, 32.27], [0.59, 0.99, 32.29], [5.22, 7.03, 32.3], [1.51, 2.18, 30.51], [2.52, 0.44, 30.93], [-1.86, 6.5, 30.38], [-1.51, 7.15, 28.45], [0.94, 0.86, 28.89], [5.12, 7.33, 28.72]], "relaxed_positions_A": [[4.8, 3.09, 7.26], [0.32, 7.02, 7.04], [0.9, 1.31, 7.05], [5.42, 1.06, 7.15], [7.55, 1.3, 7.35], [1.69, 5.52, 7.31], [5.0, 7.52, 7.34], [6.85, 3.38, 7.29], [3.66, 4.84, 7.22], [-1.68, 7.5, 7.49], [0.86, 4.15, 8.63], [3.6, 2.32, 8.78], [4.21, 0.16, 8.66], [6.55, 5.87, 8.92], [1.47, 2.08, 8.96], [4.42, 6.23, 8.9], [2.29, 6.6, 9.06], [-1.25, 4.02, 9.21], [-0.66, 1.9, 9.35], [2.13, 0.01, 9.31], [1.68, 5.04, 10.55], [5.02, 7.53, 10.61], [5.0, 0.76, 10.6], [3.89, 4.95, 10.62], [4.2, 2.84, 10.81], [-1.66, 6.98, 10.77], [6.28, 3.26, 10.88], [1.97, 2.92, 10.94], [-0.42, 5.16, 10.93], [7.11, 1.17, 11.04], [-0.69, 8.17, 12.24], [1.97, 6.18, 12.3], [4.2, 6.35, 12.32], [-0.43, 2.22, 12.5], [-1.47, 4.14, 12.56], [4.4, 0.0, 12.56], [6.29, 6.06, 12.63], [1.66, 1.93, 12.8], [3.89, 2.11, 12.82], [6.55, 0.11, 12.88], [-1.27, 7.11, 14.12], [6.29, 3.13, 14.19], [3.89, 5.39, 14.2], [-0.43, 5.05, 14.26], [1.66, 5.46, 14.36], [7.52, 1.31, 14.36], [1.97, 3.35, 14.46], [0.85, 7.53, 14.52], [0.85, 0.76, 14.52], [4.2, 3.25, 14.6], [3.78, 8.29, 15.83], [-2.24, 6.44, 15.89], [7.13, 4.28, 15.91], [3.62, 1.74, 16.09], [4.4, 6.22, 16.15], [1.47, 2.07, 16.15], [-0.69, 2.41, 16.21], [1.66, 8.15, 16.39], [2.24, 5.99, 16.41], [5.01, 4.15, 16.47], [7.52, 0.9, 17.7], [2.08, 3.39, 17.78], [-0.85, 4.9, 17.78], [0.96, 0.79, 17.84], [-1.66, 6.97, 17.94], [4.2, 2.83, 17.94], [0.43, 7.38, 18.04], [4.9, 7.04, 18.1], [5.43, 1.02, 18.11], [1.27, 5.32, 18.19], [5.17, 4.03, 19.42], [7.83, 2.04, 19.48], [1.27, 2.21, 19.5], [2.5, 6.37, 19.68], [4.4, 0.0, 19.74], [-1.47, 4.14, 19.74], [3.36, 1.92, 19.8], [4.59, 6.08, 19.98], [-1.97, 6.25, 20.0], [0.69, 4.26, 20.06], [4.59, 2.97, 21.29], [0.43, 7.27, 21.37], [0.96, 1.24, 21.37], [5.43, 0.9, 21.43], [7.52, 1.31, 21.53], [1.66, 5.46, 21.53], [4.9, 7.49, 21.63], [6.71, 3.39, 21.69], [3.78, 4.9, 21.7], [-1.66, 7.39, 21.77], [0.86, 4.15, 22.99], [3.61, 2.3, 23.04], [4.19, 0.14, 23.08], [6.55, 5.87, 23.25], [1.46, 2.08, 23.3], [4.4, 6.21, 23.34], [2.24, 6.56, 23.4], [-1.24, 4.01, 23.54], [8.1, 1.84, 23.57], [2.07, 0.01, 23.65], [1.69, 5.07, 24.91], [5.02, 7.51, 24.98], [4.92, 0.75, 24.96], [3.88, 4.96, 25.07], [4.19, 2.85, 25.07], [-1.66, 6.96, 25.09], [6.3, 3.23, 25.17], [1.94, 2.91, 25.24], [-0.39, 5.15, 25.25], [7.07, 1.15, 25.3], [-0.76, 8.16, 26.65], [1.93, 6.13, 26.8], [4.23, 6.38, 26.79], [-0.5, 2.07, 26.9], [-1.38, 4.08, 26.84], [4.34, 0.03, 27.0], [6.37, 5.99, 26.91], [1.6, 1.93, 27.07], [3.86, 2.2, 27.1], [6.45, 0.15, 27.1], [4.72, 3.57, 46.4], [3.91, 5.52, 46.72], [2.52, 3.56, 46.66], [4.7, 6.64, 45.11], [5.49, 4.65, 44.87], [4.0, 2.55, 44.84], [4.5, 3.26, 42.93], [3.58, 5.07, 42.93], [2.13, 3.0, 43.08], [4.47, 6.32, 41.24], [5.34, 4.44, 41.24], [3.87, 2.37, 41.24], [4.48, 3.22, 39.46], [3.61, 5.1, 39.46], [2.15, 3.03, 39.46], [4.47, 6.32, 37.68], [5.34, 4.44, 37.68], [3.87, 2.37, 37.68], [4.48, 3.22, 35.9], [3.61, 5.1, 35.9], [2.15, 3.03, 35.9], [4.47, 6.32, 34.11], [5.34, 4.44, 34.11], [3.87, 2.37, 34.11], [4.47, 3.24, 32.33], [3.6, 5.12, 32.31], [2.1, 3.05, 32.37], [4.58, 6.36, 30.48], [5.38, 4.43, 30.53], [3.63, 2.61, 30.52], [4.46, 3.18, 28.83], [3.77, 5.09, 28.5], [1.89, 3.29, 28.65], [7.65, 1.5, 46.4], [6.84, 3.45, 46.72], [5.45, 1.48, 46.66], [-1.16, 4.57, 45.11], [-0.37, 2.58, 44.87], [6.93, 0.48, 44.84], [7.43, 1.19, 42.93], [6.51, 2.99, 42.93], [5.06, 0.92, 43.08], [-1.39, 4.25, 41.24], [-0.52, 2.37, 41.24], [6.8, 0.29, 41.24], [7.41, 1.15, 39.46], [6.54, 3.03, 39.46], [5.08, 0.95, 39.46], [-1.39, 4.25, 37.68], [-0.52, 2.37, 37.68], [6.8, 0.29, 37.68], [7.41, 1.15, 35.9], [6.54, 3.03, 35.9], [5.08, 0.95, 35.9], [-1.39, 4.25, 34.11], [-0.52, 2.37, 34.11], [6.8, 0.29, 34.11], [7.37, 1.19, 32.35], [6.55, 3.04, 32.31], [5.05, 1.02, 32.3], [-1.32, 4.32, 30.46], [-0.62, 2.39, 30.34], [6.93, 0.17, 30.65], [7.35, 1.09, 28.8], [6.46, 3.2, 28.5], [5.23, 1.15, 29.12], [1.79, 5.64, 46.4], [0.98, 7.6, 46.72], [-0.41, 5.63, 46.66], [4.7, 0.42, 45.11], [2.56, 6.72, 44.87], [1.07, 4.62, 44.84], [1.57, 5.33, 42.93], [0.65, 7.14, 42.93], [-0.8, 5.07, 43.08], [4.47, 0.11, 41.24], [2.41, 6.51, 41.24], [0.94, 4.44, 41.24], [1.55, 5.29, 39.46], [0.68, 7.17, 39.46], [-0.78, 5.1, 39.46], [4.47, 0.11, 37.68], [2.41, 6.51, 37.68], [0.94, 4.44, 37.68], [1.55, 5.29, 35.9], [0.68, 7.17, 35.9], [-0.78, 5.1, 35.9], [4.47, 0.11, 34.11], [2.41, 6.51, 34.11], [0.94, 4.44, 34.11], [1.57, 5.23, 32.37], [0.75, 7.1, 32.34], [-0.86, 5.13, 32.31], [4.45, 0.02, 30.58], [2.48, 6.44, 30.36], [0.88, 4.47, 30.6], [1.6, 5.35, 28.81], [0.6, 7.37, 28.84], [-0.51, 5.09, 28.55], [-1.14, 7.71, 46.4], [0.98, 1.38, 46.72], [5.45, 7.7, 46.66], [1.77, 2.49, 45.11], [2.56, 0.51, 44.87], [-1.86, 6.69, 44.84], [-1.36, 7.4, 42.93], [0.65, 0.92, 42.93], [5.06, 7.14, 43.08], [1.54, 2.18, 41.24], [2.41, 0.3, 41.24], [-1.99, 6.51, 41.24], [-1.38, 7.36, 39.46], [0.68, 0.95, 39.46], [5.08, 7.17, 39.46], [1.54, 2.18, 37.68], [2.41, 0.3, 37.68], [-1.99, 6.51, 37.68], [-1.38, 7.36, 35.9], [0.68, 0.95, 35.9], [5.08, 7.17, 35.9], [1.54, 2.18, 34.11], [2.41, 0.3, 34.11], [-1.99, 6.51, 34.11], [-1.37, 7.37, 32.29], [0.59, 0.99, 32.29], [5.22, 7.04, 32.31], [1.51, 2.17, 30.52], [2.51, 0.43, 30.93], [-1.86, 6.5, 30.39], [-1.52, 7.14, 28.47], [0.93, 0.85, 28.89], [5.11, 7.31, 28.71]], "largest_force_eV_per_A": 0.024}, "run_times": ["structure search with the learned potential PET-MAD and D3 (252 atoms): 946 s on 16 vCPUs (AMD EPYC).", "r²SCAN+rVV10 potentials and edges of a bulk crystal in our DFT code, 2 runs (6 to 40 atoms): 4 to 42 s each on 16 vCPUs (AMD EPYC, Intel Xeon).", "HSE06 band edges of a bulk crystal in our DFT code (40 atoms): 15 s on 60 vCPUs (AMD EPYC).", "HSE06 band edges of a bulk crystal in our DFT code (6 atoms): 7 s on 16 vCPUs (AMD EPYC).", "r²SCAN+rVV10 relaxation of a slab in our DFT code, 5 runs (120 to 252 atoms): 93 to 1,063 s each on 16 vCPUs (AMD EPYC).", "r²SCAN+rVV10 single point of a slab in our DFT code, 2 runs (252 atoms): 375 to 530 s each on 60 vCPUs (AMD EPYC).", "r²SCAN+rVV10 single point of a slab in our DFT code, 3 runs (120 to 132 atoms): 177 to 227 s each on 16 vCPUs (AMD EPYC, Intel Xeon)."]}